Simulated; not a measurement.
{"title": "C dissolved in CoAl, between its sites and at its vacancies", "series": ["C in intermetallic compounds, at vacancies", "C in intermetallic compounds, between the sites", "Light impurities in CoAl, at Al vacancies", "Light impurities in CoAl, at Co vacancies", "Light impurities in CoAl, between the sites"], "method": "Plane-wave PAW DFT in VASP 6.6.1, in a neutral periodic cell of the ideal crystal, of fixed size, with no spin–orbit coupling. The supercells have no spin, though PBEsol tested the guest's main structures for a moment. The learned potentials PET-MAD-S 1.6 and PET-OMat-S 1.0 proposed structures and shaped the optimiser's steps, and give none of the values. r²SCAN relaxed them with quicker settings: a coarse 2×2×2 k-mesh, a smearing of 0.2 eV, a cutoff of 400 eV, and softer PAW datasets, some with fewer semicore shells. Those also gave the guest's force constants, by central differences with the host held still. Its final energies are single points at 500 eV, with the recommended or harder datasets, on a 5×5×5 mesh in the coarse mesh's density (Harris's energy), extrapolated from a smearing of 0.1 eV to none. For those each structure was given any symmetry that it had within 0.1 Å, and stretched to those datasets' lattice, which was relaxed at 800 eV. r²SCAN+rVV10, PBEsol and RPBE gave single points at those structures on the coarse mesh, stretched to each one's own lattice (for r²SCAN+rVV10 only to first order, by the pressure), and take r²SCAN's correction for the mesh and its force constants. Each relaxed its own gases and elements.", "search": "Each potential relaxed the guest from starts all over the crystal and within 2.8 Å of each vacancy, and shook the lowest forms. Forms with a neighbour of another element in the vacancy, and the guest at that neighbour's site, were also sought. r²SCAN screened the unlike low ones by single points, and relaxed the likeliest. A lower form can be missed, and the guest meets no other defect or guest. Twenty random cases were searched again, harder and from another seed but with the same potentials. They gave no lower interstitial, and one trap that was 0.04 eV lower. ", "definitions": "A solution energy is that of putting one guest atom in the crystal, in the lowest form found, and is positive where that costs energy. It's static unless it has the zero-point energies, of the guest and the gas alone. At a vacancy the guest may take the empty site or lie beside it, and the removed atom joins its own pure element (face-centred cubic Al; hexagonal close-packed Co), so those energies are lower in a crystal that is poor in that element, and the sites are not for one equilibrium. A binding energy is that gained when an interstitial guest meets a vacancy that is already there. A solubility is the guests per host atom in equilibrium with 1 bar of each named gas, for an ideal gas and guests that don't meet. Above about −2 it only says how far the guest's activity must fall for the solution to be dilute, and any compound that the guest forms with the host would cap it. Values at a temperature count the guest's own harmonic vibrations and its equivalent places, but not the host's vibrations, expansion, melting or changes of phase, which can be worth a decade or two. A relaxation volume is the defect's swelling of the crystal at a fixed shape: the rise in the cell's pressure times its volume, over the bulk modulus for an even scaling of the perfect crystal. A free crystal's can differ much where the crystal is anisotropic or its atoms shift under pressure, and a small one even in sign. The strain energy is roughly what the even swelling would release, and hasn't been taken off.", "known_errors": "We found no sound measurement for this sort of guest and host, so these values are unchecked. In tests, a still finer mesh moved solution and binding energies by up to 0.07 eV (6%) in eight cases, harder datasets at 600 eV by up to 0.04 eV (1%) in six, and a self-consistent density moved five solution energies by up to 0.03 eV (1%). Seventeen metals' vacancies were within 3% of a second program's. The fine mesh's own correction can be 0.6 eV (20 to 60%), so the other methods, which borrow it, aren't wholly independent. The cell's size wasn't tested. Relaxation volumes come from the coarse mesh, and were up to 12% off for five interstitials, and probably about 20% for copper's vacancy, though one doubtful test gave 50%.", "doubts": ["In tests with spin in another program, r²SCAN gave this crystal moments, alone or around a vacancy, which are probably an error of that functional. These runs leave them out."], "host": {"name": "CoAl", "structure": "CsCl type", "space_group": "Pm-3m (221)", "r²SCAN lattice constants, Å": [2.822, 2.822, 2.822], "r²SCAN bulk modulus, under a uniform stretch with no relaxation, GPa": 198, "supercell": "108 sites, about 12 Å or more from their images", "formation energy, eV per atom": {"r²SCAN": -0.57, "r²SCAN+rVV10": -0.56, "PBEsol": -0.63, "RPBE": -0.58}, "r²SCAN mean Bader charges, e": {"Co": -2.05, "Al": 2.05}}, "forms": {"as an interstitial": {"solution energy, eV": {"from diamond": {"static": {"r²SCAN": 3.78, "r²SCAN+rVV10": 3.81, "PBEsol": 3.48, "RPBE": 3.3}}, "from CH₄, leaving H₂": {"static": {"r²SCAN": 5.12, "r²SCAN+rVV10": 5.03, "PBEsol": 4.77, "RPBE": 4.75}, "with zero-point energies": {"r²SCAN": 4.59, "r²SCAN+rVV10": 4.49, "PBEsol": 4.25, "RPBE": 4.23}}}, "agreement": "r²SCAN, r²SCAN+rVV10, PBEsol and RPBE put the static solution energy from diamond from 3.30 to 3.81 eV, a spread of 13% of r²SCAN's value.", "log₁₀ of the solubility in this form": {"under CH₄ and H₂": {"100 °C": {"r²SCAN": -58.7, "r²SCAN+rVV10": -57.5, "PBEsol": -54.2, "RPBE": -53.9}, "400 °C": {"r²SCAN": -30.2, "r²SCAN+rVV10": -29.5, "PBEsol": -27.7, "RPBE": -27.5}, "800 °C": {"r²SCAN": -16.7, "r²SCAN+rVV10": -16.3, "PBEsol": -15.2, "RPBE": -15.1}}}, "r²SCAN's lowest form": {"form": "The guest lies 1.41 Å from the nearest site, which is one of Co.", "guest's nearest atoms' distances, Å": {"Co": [1.69, 1.69], "Al": [2.07, 2.07, 2.07, 2.07]}, "guest's Bader charge, e": -1.97, "guest's Bader volume, Å³": 11.5, "quanta of the guest's vibrations, meV": [65, 65, 129], "relaxation volume, Å³": 11.3, "strain energy of the fixed cell, eV": 0.06, "atoms around the guest (x y z from it, Å)": "Co 0.00 0.00 1.69; Co 0.00 0.00 -1.69; Al -1.46 -1.46 0.00; Al 1.46 1.46 0.00; Al -1.46 1.46 0.00; Al 1.46 -1.46 0.00; Co -2.81 0.00 -1.44; Co 0.00 -2.81 -1.44; Co -2.81 0.00 1.44; Co 0.00 -2.81 1.44; Co 0.00 2.81 -1.44; Co 2.81 0.00 -1.44; Co 0.00 2.81 1.44; Co 2.81 0.00 1.44"}}, "at the Al vacancy": {"lone vacancy's formation energy, eV": {"r²SCAN": 3.24, "r²SCAN+rVV10": 3.32, "PBEsol": 3.2, "RPBE": 2.81}, "solution energy, with the making of the vacancy, eV": {"from diamond": {"static": {"r²SCAN": 4.7, "r²SCAN+rVV10": 4.74, "PBEsol": 4.19, "RPBE": 4.03}}, "from CH₄, leaving H₂": {"static": {"r²SCAN": 6.05, "r²SCAN+rVV10": 5.96, "PBEsol": 5.48, "RPBE": 5.48}, "with zero-point energies": {"r²SCAN": 5.48, "r²SCAN+rVV10": 5.4, "PBEsol": 4.93, "RPBE": 4.93}}}, "binding energy, eV": {"static": {"r²SCAN": 2.31, "r²SCAN+rVV10": 2.38, "PBEsol": 2.49, "RPBE": 2.08}, "with zero-point energies": {"r²SCAN": 2.34, "r²SCAN+rVV10": 2.41, "PBEsol": 2.52, "RPBE": 2.11}}, "agreement": "r²SCAN, r²SCAN+rVV10, PBEsol and RPBE put the static binding energy from 2.08 to 2.49 eV, a spread of 18% of r²SCAN's value.", "log₁₀ of the vacancies per host atom that would trap half of the guests": {"100 °C": {"r²SCAN": -32.2, "r²SCAN+rVV10": -33.2, "PBEsol": -34.6, "RPBE": -29.1}, "400 °C": {"r²SCAN": -18.2, "r²SCAN+rVV10": -18.8, "PBEsol": -19.5, "RPBE": -16.5}, "800 °C": {"r²SCAN": -11.7, "r²SCAN+rVV10": -12.1, "PBEsol": -12.6, "RPBE": -10.6}}, "in r²SCAN": {"form": "The guest lies 0.97 Å from the nearest site, which is one of Al. Site with no atom of its own within 0.7 Å: Al (1.0 Å from the guest).", "guest's nearest atoms' distances, Å": {"Co": [1.89, 1.89, 1.89, 1.89], "Al": [2.06]}, "guest's Bader charge, e": -1.01, "guest's Bader volume, Å³": 9.8, "quanta of the guest's vibrations, meV": [61, 69, 69], "relaxation volume, Å³": -1.1, "strain energy of the fixed cell, eV": 0.0, "atoms around the guest (x y z from it, Å)": "Co 1.31 -1.31 -0.37; Co -1.31 1.31 -0.37; Co -1.31 -1.31 -0.37; Co 1.31 1.31 -0.37; Al 0.00 0.00 -2.06; Al 0.00 -2.83 1.01; Al -2.83 0.00 1.01; Al 2.83 0.00 1.01; Al 0.00 2.83 1.01; Co 1.40 1.40 2.39; Co 1.40 -1.40 2.39; Co -1.40 1.40 2.39; Co -1.40 -1.40 2.39; Al -2.82 0.00 -1.86; Al 0.00 -2.82 -1.86; Al 0.00 2.82 -1.86; Al 2.82 0.00 -1.86"}}, "at the Co vacancy": {"lone vacancy's formation energy, eV": {"r²SCAN": 1.02, "r²SCAN+rVV10": 1.07, "PBEsol": 1.1, "RPBE": 0.94}, "solution energy, with the making of the vacancy, eV": {"from diamond": {"static": {"r²SCAN": 4.4, "r²SCAN+rVV10": 4.44, "PBEsol": 4.25, "RPBE": 3.98}}, "from CH₄, leaving H₂": {"static": {"r²SCAN": 5.75, "r²SCAN+rVV10": 5.66, "PBEsol": 5.54, "RPBE": 5.43}, "with zero-point energies": {"r²SCAN": 5.17, "r²SCAN+rVV10": 5.08, "PBEsol": 4.98, "RPBE": 4.87}}}, "binding energy, eV": {"static": {"r²SCAN": 0.4, "r²SCAN+rVV10": 0.44, "PBEsol": 0.33, "RPBE": 0.26}, "with zero-point energies": {"r²SCAN": 0.44, "r²SCAN+rVV10": 0.48, "PBEsol": 0.37, "RPBE": 0.3}}, "agreement": "r²SCAN, r²SCAN+rVV10, PBEsol and RPBE put the static binding energy from 0.26 to 0.44 eV, a spread of 45% of r²SCAN's value.", "log₁₀ of the vacancies per host atom that would trap half of the guests": {"100 °C": {"r²SCAN": -6.6, "r²SCAN+rVV10": -7.3, "PBEsol": -5.8, "RPBE": -4.8}, "400 °C": {"r²SCAN": -4.1, "r²SCAN+rVV10": -4.5, "PBEsol": -3.6, "RPBE": -3.1}, "800 °C": {"r²SCAN": -3.0, "r²SCAN+rVV10": -3.2, "PBEsol": -2.7, "RPBE": -2.3}}, "in r²SCAN": {"form": "The guest lies 0.96 Å from the nearest site, which is one of Co. Site with no atom of its own within 0.7 Å: Co (1.0 Å from the guest).", "guest's nearest atoms' distances, Å": {"Co": [1.93], "Al": [2.04, 2.04, 2.04, 2.04]}, "guest's Bader charge, e": -2.12, "guest's Bader volume, Å³": 14.2, "quanta of the guest's vibrations, meV": [41, 67, 67], "relaxation volume, Å³": 2.4, "strain energy of the fixed cell, eV": 0.0, "atoms around the guest (x y z from it, Å)": "Co 0.00 0.00 -1.93; Al -1.41 -1.41 -0.42; Al 1.41 1.41 -0.42; Al -1.41 1.41 -0.42; Al 1.41 -1.41 -0.42; Al -1.38 1.38 2.34; Al 1.38 -1.38 2.34; Al -1.38 -1.38 2.34; Al 1.38 1.38 2.34; Co -2.89 0.00 0.97; Co 0.00 -2.89 0.97; Co 0.00 2.89 0.97; Co 2.89 0.00 0.97; Co -2.83 0.00 -1.87; Co 0.00 -2.83 -1.87; Co 0.00 2.83 -1.87; Co 2.83 0.00 -1.87"}}}, "run_times": ["a perfect crystal, relaxed in r²SCAN in VASP, 5 runs (1 to 2 atoms): 50 to 189 s each on 32 vCPUs (AMD EPYC, Intel Xeon).", "a perfect crystal, relaxed in PBEsol in VASP, 4 runs (1 to 2 atoms): 21 to 140 s each on 32 vCPUs (AMD EPYC).", "a perfect crystal, relaxed in RPBE in VASP, 4 runs (1 to 2 atoms): 27 to 172 s each on 32 vCPUs (AMD EPYC, Intel Xeon).", "a perfect crystal, relaxed in r²SCAN+rVV10 in VASP, 4 runs (1 to 2 atoms): 52 to 237 s each on 32 vCPUs (AMD EPYC).", "a reference gas, relaxed in r²SCAN in VASP, with its vibrations, 2 runs (2 to 5 atoms): 197 to 443 s each on 16 vCPUs (AMD EPYC).", "a reference gas, relaxed in PBEsol in VASP, with its vibrations, 2 runs (2 to 5 atoms): 195 to 223 s each on 16 vCPUs (AMD EPYC).", "a reference gas, relaxed in RPBE in VASP, with its vibrations, 2 runs (2 to 5 atoms): 90 to 269 s each on 16 vCPUs (AMD EPYC, Intel Xeon).", "a reference gas, relaxed in r²SCAN+rVV10 in VASP, with its vibrations, 2 runs (2 to 5 atoms): 550 to 2,214 s each on 16 vCPUs (AMD EPYC).", "single points in r²SCAN and r²SCAN+rVV10 in VASP, with Bader charges by critic2, and r²SCAN's levels on the fine mesh, 7 runs (107 to 109 atoms): 1,360 to 3,009 s each on 32 vCPUs (AMD EPYC, Intel Xeon).", "a PBEsol single point in VASP, on the coarse mesh, 7 runs (107 to 109 atoms): 479 to 904 s each on 16 vCPUs (AMD EPYC, Intel Xeon).", "a RPBE single point in VASP, on the coarse mesh, 7 runs (107 to 109 atoms): 554 to 1,068 s each on 16 vCPUs (AMD EPYC, Intel Xeon).", "a search for forms and paths with the learned potential PET-MAD-S 1.6, which only proposes structures (109 atoms): 927 s on 8 vCPUs (Intel Xeon).", "a search for forms and paths with the learned potential PET-OMat-S 1.0, which only proposes structures (109 atoms): 831 s on 8 vCPUs (AMD EPYC).", "the choice of the next runs, with any further paths from the learned potential PET-MAD-S 1.6, 3 runs: 2 s each on 4 vCPUs (AMD EPYC, Intel Xeon).", "a r²SCAN single point in VASP, to screen a proposed structure, 15 runs (107 to 109 atoms): 709 to 1,752 s each on 16 vCPUs (AMD EPYC, Intel Xeon).", "a r²SCAN relaxation in VASP, with the guest's force constants, 6 runs (108 to 109 atoms): 2,006 to 4,357 s each on 32 vCPUs (AMD EPYC, Intel Xeon).", "a r²SCAN search for a saddle in VASP, with the guest's force constants and a descent to its ends (109 atoms): 4,065 s on 32 vCPUs (AMD EPYC).", "PBEsol single points in VASP, with and without spin, 4 runs (108 to 109 atoms): 1,425 to 2,071 s each on 16 vCPUs (AMD EPYC, Intel Xeon).", "a search for single sites' forms with the learned potential PET-MAD-S 1.6, which only proposes structures, 2 runs (107 atoms): 185 to 326 s each on 4 vCPUs (AMD EPYC).", "a search for single sites' forms with the learned potential PET-OMat-S 1.0, which only proposes structures, 2 runs (107 atoms): 152 to 244 s each on 4 vCPUs (AMD EPYC).", "a r²SCAN relaxation in VASP, 3 runs (107 atoms): 760 to 1,330 s each on 32 vCPUs (AMD EPYC).", "a search for the guest's forms at a vacancy with the learned potential PET-MAD-S 1.6, which only proposes structures, 4 runs (108 atoms): 181 to 224 s each on 8 vCPUs (AMD EPYC).", "a search for the guest's forms at a vacancy with the learned potential PET-OMat-S 1.0, which only proposes structures, 2 runs (108 atoms): 161 to 193 s each on 8 vCPUs (AMD EPYC, Intel Xeon)."]}